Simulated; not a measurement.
{"property": "how strain changes a point defect's energies", "host": "4H-SiC", "formula": "SiC", "defect": "C on a site of Si paired with an interstitial C", "symbol": "C_Si–C_i", "method": "Plane-wave PAW DFT, in a supercell of 400 sites with one k-point at Γ, Gaussian smearing of 0.01 eV and no symmetry, at 0 K and without vibrations, dispersion or spin–orbit coupling. Each charge starts from its own lowest site, structure and spin, which a search of many sites, rebonded shapes and random moves had found in r²SCAN and HSE06, without strain and with an older build. HSE06 relaxed the atoms to 0.005 eV/Å without strain, and to 0.01 at each strain of the series. DD-r²SCAN and r²SCAN each moved the atoms again, without strain. Each method has its own lattice and elastic constants, and its cutoff's middle is 390 eV in HSE06, 450 eV in DD-r²SCAN and 450 eV in r²SCAN. DD-r²SCAN is a dielectric-dependent global hybrid on r²SCAN, whose 15.1% of exact exchange is the inverse of r²SCAN's optical permittivity. G₀W₀ gives only the slope of the host's gap, on r²SCAN's orbitals and lattice and among 6×6×2 k-points. Each relaxed cell was searched for lower electronic states, with an open shell's net spin held. A strained one starts from the unstrained structure and magnetic order, so another form may come lower under strain. Dipoles come from the stress less the perfect supercell's, averaged over the defect's own symmetry. Charged formation energies have Kumagai and Oba's correction, with r²SCAN's static permittivity and its slope in the strain. Their dipoles take the band edge's own slope, in place of the program's estimated offset.", "known_error": "Against measurements, and as a share of their mean size, HSE06 missed the volumes of 12 dopants in Si, Ge, GaAs and diamond by 20% on average, the pressure shifts of 16 levels in Si, Ge, GaAs and InP by 19%, and the traceless dipoles of 6 defects in Si and diamond by 26%, with every clear sign right. Most of those levels' shifts are largely the band's own. No other host was checked, and so no oxide or nitride.", "definitions": "Strain and stress are positive in tension. The conventional cell's a lies along x and its b in the plane of x and y, and tensors are listed as xx, yy, zz, yz, xz and xy. The elastic dipole is minus the formation energy's slope in the strain, with the atoms' chemical potentials fixed. The relaxation volume is that energy's slope in the pressure, where 1 Å³ is 6.24 meV/GPa. It's the crystal's change of volume at a fixed number of sites. An atom's listed neighbours are only its nearest, and may leave out bonds that are over about a tenth longer. A charged defect's values depend on where its electrons go, and have the Fermi level tied to the valence band's top unless they name the conduction band. Where a strain splits either edge, dipoles and slopes take its mean, while the series takes the highest valence state and the lowest conduction one. Under biaxial strain the crystal is a film on the named plane with a free face, and under uniaxial stress a bar along the named direction with free sides, both by linear elasticity. Slopes are for the printed orientation under each equivalent plane or direction. The series takes at each sign the one that lowers the energy most, as if the defect could turn. Each charge is oriented and turned by itself, so the difference of two charges' printed slopes needn't be a level's. The values hold only for the printed form and its copies under the host's symmetry. Any form on an unlike site or along an unlike bond (basal instead of along c, or the reverse) wasn't strained, though it can lie close in energy and have slopes of the other sign.", "notes": ["At the charge 0: Another spin lay close in the search, so the spin is uncertain.", "By the search it can also take the charge -1, at which it wasn't strained."], "host_crystal": {"space_group": "P6_3mc", "a_b_c_Å": {"HSE06": [3.073, 3.073, 10.056], "DD-r²SCAN": [3.069, 3.069, 10.048], "r²SCAN": [3.078, 3.078, 10.077]}, "volume_per_atom_Å3": {"HSE06": 10.28, "DD-r²SCAN": 10.25, "r²SCAN": 10.33}, "bulk_modulus_GPa": {"HSE06": 233, "DD-r²SCAN": 235, "r²SCAN": 227}, "elastic_constants_in_HSE06_GPa": {"C11": 528, "C12": 115, "C13": 58, "C33": 577, "C44": 171, "C66": 207}, "band_gap_eV": {"HSE06": 3.15, "DD-r²SCAN": 3.51, "r²SCAN": 2.61}, "gap_under_pressure_meV_per_GPa": {"HSE06": 2.4, "DD-r²SCAN": 3.0, "r²SCAN": 2.2, "G₀W₀": 4.4}, "dipole_to_add_per_unit_charge_for_the_conduction_band_in_HSE06_eV": [-2.6, -2.6, 6.7, 0.0, 0.0, 0.0]}, "states": [{"charge": 2, "net_spin_μB": 0, "structure_in_HSE06": {"point_group_within_0.1_Å": "m", "in_words": "One C has 3 C at 1.40 to 1.46 Å, and lies 0.71 Å from a site of Si, which in the perfect crystal has 4 neighbours at a mean 1.88 Å. One C has 3 C at 1.40 to 1.45 Å, and lies 0.69 Å from a site of Si, which in the perfect crystal has 4 neighbours at a mean 1.88 Å.", "nearest_atoms_Å": ["C -0.50 0.29 0.40", "C 0.50 -0.29 -0.40", "C 0.16 -1.67 -0.69", "C -1.53 0.88 -0.44", "C 1.53 0.69 -0.69", "C -0.17 0.10 1.80"]}, "Bader_charges_and_volumes_in_HSE06": "C -0.04 e and 6.9 Å³; C -0.02 e and 6.8 Å³; the perfect host's C -2.87 e and 16.3 Å³; the perfect host's Si +2.87 e and 4.3 Å³", "elastic_dipole_eV": {"HSE06": [9.5, -3.0, -5.3, 6.0, -10.4, -10.8], "DD-r²SCAN": [9.8, -2.9, -5.1, 6.1, -10.6, -11.0], "r²SCAN": [10.3, -2.3, -4.6, 6.0, -10.4, -10.9]}, "relaxation_volume_Å3": {"HSE06": 0.2, "DD-r²SCAN": 0.4, "r²SCAN": 0.8}, "relaxation_volume_with_the_Fermi_level_at_the_conduction_band_Å3": {"HSE06": 1.0, "DD-r²SCAN": 1.4, "r²SCAN": 1.5}, "slopes_of_the_formation_energy": {"meV_per_%_of_biaxial_strain": {"(0 0 1)": {"HSE06": -75, "DD-r²SCAN": -79, "r²SCAN": -88}}, "meV_per_%_of_strain_under_uniaxial_stress": {"[1 0 0], [0 1 0]": {"HSE06": -105, "DD-r²SCAN": -108, "r²SCAN": -110}, "[1 1 0]": {"HSE06": 122, "DD-r²SCAN": 122, "r²SCAN": 116}}}}, {"charge": 1, "net_spin_μB": 1, "structure_in_HSE06": {"point_group_within_0.04_Å": "m", "in_words": "One C has 3 C at 1.40 to 1.51 Å, and lies 0.74 Å from a site of Si, which in the perfect crystal has 4 neighbours at a mean 1.88 Å. One C has 3 C at 1.40 to 1.47 Å, and lies 0.68 Å from a site of Si, which in the perfect crystal has 4 neighbours at a mean 1.88 Å. The largest moments, in μB, are 0.44 on C.", "nearest_atoms_Å": ["C -0.52 -0.30 -0.37", "C 0.52 0.30 0.37", "C 1.56 0.90 -0.46", "C 0.24 0.14 1.80", "C -0.09 -1.70 -0.75", "C -1.51 0.77 -0.75"]}, "Bader_charges_and_volumes_in_HSE06": "C -0.09 e and 7.2 Å³; C -0.04 e and 7.0 Å³", "elastic_dipole_eV": {"HSE06": [7.3, -4.1, -1.2, 6.2, 10.7, 9.9], "DD-r²SCAN": [7.7, -3.8, -1.0, 6.3, 10.9, 10.0], "r²SCAN": [8.0, -3.6, -0.7, 6.1, 10.6, 10.0]}, "relaxation_volume_Å3": {"HSE06": 0.4, "DD-r²SCAN": 0.7, "r²SCAN": 0.9}, "relaxation_volume_with_the_Fermi_level_at_the_conduction_band_Å3": {"HSE06": 0.8, "DD-r²SCAN": 1.1, "r²SCAN": 1.2}, "slopes_of_the_formation_energy": {"meV_per_%_of_biaxial_strain": {"(0 0 1)": {"HSE06": -34, "DD-r²SCAN": -41, "r²SCAN": -45}}, "meV_per_%_of_strain_under_uniaxial_stress": {"[1 0 0], [1 1 0]": {"HSE06": -82, "DD-r²SCAN": -86, "r²SCAN": -87}, "[0 1 0]": {"HSE06": 125, "DD-r²SCAN": 123, "r²SCAN": 121}}}}, {"charge": 0, "net_spin_μB": 0, "structure_in_HSE06": {"point_group_within_0.1_Å": "m", "in_words": "One C has 3 C at 1.41 to 1.52 Å, and lies 0.70 Å from a site of Si, which in the perfect crystal has 4 neighbours at a mean 1.88 Å. One C has 3 C at 1.41 to 1.52 Å, and lies 0.72 Å from a site of Si, which in the perfect crystal has 4 neighbours at a mean 1.88 Å. The largest moments, in μB, are 0.40 on C and -0.39 on C.", "nearest_atoms_Å": ["C 0.00 0.59 -0.38", "C 0.00 -0.59 0.38", "C 0.00 -1.84 -0.50", "C -1.42 0.97 -0.77", "C 1.41 0.97 -0.78", "C 0.00 -0.24 1.85"]}, "Bader_charges_and_volumes_in_HSE06": "C -0.10 e and 7.3 Å³; C -0.12 e and 7.5 Å³", "elastic_dipole_eV": {"HSE06": [-11.5, 12.7, 3.6, -12.3, 0.0, 0.0], "DD-r²SCAN": [-11.2, 13.3, 4.1, -12.5, 0.0, 0.0], "r²SCAN": [-11.0, 13.2, 4.0, -12.2, 0.0, 0.0]}, "relaxation_volume_Å3": {"HSE06": 1.1, "DD-r²SCAN": 1.4, "r²SCAN": 1.5}, "slopes_of_the_formation_energy": {"meV_per_%_of_biaxial_strain": {"(0 0 1)": {"HSE06": -5, "DD-r²SCAN": -13, "r²SCAN": -15}}, "meV_per_%_of_strain_under_uniaxial_stress": {"[1 0 0]": {"HSE06": 144, "DD-r²SCAN": 142, "r²SCAN": 140}, "[1 1 0], [0 1 0]": {"HSE06": -75, "DD-r²SCAN": -79, "r²SCAN": -79}}}}], "levels": [{"transition": "(+2/+1)", "above_the_valence_band_eV": {"HSE06": 1.11, "DD-r²SCAN": 1.16, "r²SCAN": 0.72}, "growth_of_its_distance_from_the_valence_band_meV_per_GPa": {"HSE06": 1, "DD-r²SCAN": 2, "r²SCAN": 1}, "growth_of_its_distance_from_the_conduction_band_meV_per_GPa": {"HSE06": 1, "DD-r²SCAN": 1, "r²SCAN": 2}}, {"transition": "(+1/0)", "above_the_valence_band_eV": {"HSE06": 1.62, "DD-r²SCAN": 1.68, "r²SCAN": 1.21}, "growth_of_its_distance_from_the_valence_band_meV_per_GPa": {"HSE06": 4, "DD-r²SCAN": 5, "r²SCAN": 4}, "growth_of_its_distance_from_the_conduction_band_meV_per_GPa": {"HSE06": -2, "DD-r²SCAN": -2, "r²SCAN": -1}}], "agreement_of_the_methods": "Each of the defect's volumes and slopes has 3 methods. Of the 15 that aren't close to zero, they agree on every sign, and their range is a median 20% of the largest size. They agree on the order of the charges' volumes.", "series_in_HSE06": {"hydrostatic_pressure": {"volume_change_%": [-1.5, 0.0, 1.5], "pressure_GPa": [3.6, 0.0, -3.38], "band_gap_eV": [3.154, 3.146, 3.137], "charge_+2": {"change_in_formation_energy_meV": [6, 0, -6], "the_same_at_the_conduction_band_meV": [22, 0, -24], "mean_distance_from_C_to_its_3_nearest_C_Å": [1.433, 1.438, 1.442]}, "charge_+1": {"change_in_formation_energy_meV": [10, 0, -10], "the_same_at_the_conduction_band_meV": [18, 0, -19], "mean_distance_from_C_to_its_3_nearest_C_Å": [1.455, 1.46, 1.465]}, "charge_0": {"change_in_formation_energy_meV": [24, 0, -24], "mean_distance_from_C_to_its_3_nearest_C_Å": [1.476, 1.481, 1.486]}, "(+2/+1)_above_the_valence_band_eV": [1.11, 1.106, 1.102], "(+1/0)_above_the_valence_band_eV": [1.634, 1.62, 1.605]}, "biaxial_strain_on_(0 0 1)": {"strain_%": [-2.0, -1.0, 0.0, 1.0, 2.0], "stress_GPa": [-13.71, -6.58, 0.0, 6.06, 11.62], "volume_change_per_unit_strain": 1.8, "band_gap_eV": [2.986, 3.073, 3.146, 3.145, 3.042], "rise_of_the_valence_top_beyond_its_mean_slope_meV": [14, 3, 0, 62, 158], "charge_+2": {"change_in_formation_energy_meV": [147, 75, 0, 40, 135], "the_same_at_the_conduction_band_meV": [-173, -71, 0, 39, -73], "mean_distance_from_C_to_its_3_nearest_C_Å": [1.426, 1.432, 1.438, 1.442, 1.449]}, "charge_+1": {"change_in_formation_energy_meV": [61, 33, 0, 23, 70], "the_same_at_the_conduction_band_meV": [-99, -40, 0, 22, -34], "mean_distance_from_C_to_its_3_nearest_C_Å": [1.448, 1.454, 1.46, 1.465, 1.471]}, "charge_0": {"change_in_formation_energy_meV": [-14, 0, 0, -11, -31], "mean_distance_from_C_to_its_3_nearest_C_Å": [1.469, 1.475, 1.481, 1.487, 1.493]}, "(+2/+1)_above_the_valence_band_eV": [1.02, 1.063, 1.106, 1.088, 1.041], "(+1/0)_above_the_valence_band_eV": [1.544, 1.586, 1.62, 1.586, 1.519]}, "uniaxial_stress_along_[1 0 0]_unless_another_is_named": {"strain_%": [-1.0, 0.0, 1.0], "stress_GPa": [-5.12, 0.0, 4.87], "volume_change_per_unit_strain": 0.71, "band_gap_eV": [3.04, 3.146, 3.068], "rise_of_the_valence_top_beyond_its_mean_slope_meV": [55, 0, 50], "charge_+2": {"direction": ["[1 1 0]", null, "[1 0 0]"], "change_in_formation_energy_meV": [-15, 0, -12], "the_same_at_the_conduction_band_meV": [-227, 0, -168], "mean_distance_from_C_to_its_3_nearest_C_Å": [1.435, 1.438, 1.44]}, "charge_+1": {"direction": ["[0 1 0]", null, "[1 0 0]"], "change_in_formation_energy_meV": [-73, 0, -38], "the_same_at_the_conduction_band_meV": [-179, 0, -116], "mean_distance_from_C_to_its_3_nearest_C_Å": [1.457, 1.46, 1.462]}, "charge_0": {"direction": ["[1 0 0]", null, "[1 1 0]"], "change_in_formation_energy_meV": [-146, 0, -79], "mean_distance_from_C_to_its_3_nearest_C_Å": [1.478, 1.481, 1.483]}, "(+2/+1)_above_the_valence_band_eV": [1.048, 1.106, 1.08], "(+1/0)_above_the_valence_band_eV": [1.546, 1.62, 1.578]}}, "run_times": ["HSE06 relaxation and search for lower states of the perfect supercell, in the DFT code (400 atoms): 36 s on one H200.", "HSE06 relaxation and search for lower states, in the DFT code, 3 runs (401 atoms): 33 to 37 s each on one H100.", "HSE06 relaxations and searches for lower states under strain of the perfect supercell, in the DFT code, 4 runs (400 atoms): 63 to 113 s each on one H200.", "HSE06 relaxations and searches for lower states under strain of the perfect supercell, in the DFT code (400 atoms): 61 s on one H100.", "HSE06 relaxations and searches for lower states under strain, in the DFT code, 3 runs (401 atoms): 193 to 211 s each on one H100.", "DD-r²SCAN relaxation and search for lower states of the perfect supercell, in the DFT code (400 atoms): 45 s on one H100.", "DD-r²SCAN relaxation and search for lower states, in the DFT code, 3 runs (401 atoms): 47 to 54 s each on one H100.", "r²SCAN relaxation and search for lower states of the perfect supercell, in the DFT code (400 atoms): 122 s on 16 vCPUs (AMD EPYC).", "r²SCAN relaxation and search for lower states, in the DFT code, 3 runs (401 atoms): 274 to 450 s each on 16 vCPUs (Intel Xeon 6975P-C, Intel Xeon Platinum 8488C)."]}